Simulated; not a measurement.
{"film": "amorphous In–Ga oxide (In:Ga = 1:5)", "defect": "a doubly ionised oxygen vacancy", "series": "Oxygen vacancies in whole cells of amorphous In–Ga–Zn oxides, from film to film", "method": "Plane-wave PAW DFT in our DFT code, at the one k-point (¼, ¼, ¼) and at the film's own fixed lattice. r²SCAN found the structures, with the middle of a smooth cutoff at 330 eV in the searches and then at 540 eV. HSE06, DD-PBE0 and HISS are single points at those structures, at 510 eV. DD-PBE0 has 1/ε∞ = 0.298 of exact exchange, by the film's calculated ε∞, and HISS is a double range-separated hybrid. An even number of electrons was relaxed without spin, and then tested for a lower magnetic state in r²SCAN, but not in the hybrids. \"HSE06, relaxed\" has each structure converged again in HSE06. The search alone was at the k-point (½, ½, ½). A site is named by the metals about its O in the perfect film. A vacancy's site is the O's place that is left over when all O are matched to those by the least movement. The vacancy was relaxed at every O, and again with each near O halfway into it. Further starts came from a learned potential, which relaxed nine hard shakes at every O, and annealed the 16 lowest sites for 16 ps at up to 900 K. The neutral vacancy was relaxed at every O and about the lowest ionised forms, with metals drawn together, but had no anneal of its own, which may raise the level. A neutral form counts only if it keeps its electrons, though one that gives them to the conduction band may lie lower. A minimum or a hop wasn't kept if its atoms that move over 0.5 Å (16 or more, for a neutral form) form a chain across the cell, and so join their own images. A glass can relax for good when it's disturbed. So at low or limiting minima the defect was undone and the film relaxed, and any gain of over 0.05 eV was added back there, and at each minimum that is nearer to that film than to the first. That test can miss a gain, so a low site may still owe some of its depth to one. It can also find a gain that a form hadn't taken, which puts that form too high. A vacancy's O was put back in its own place and in other holes, 24 of them for the lowest sites. Hops between those minima were then tried in rounds, the likeliest to carry the flow first, by nudged elastic bands, and each saddle was converged and relaxed down both sides. It gets the lesser of their gains, and lies no lower than either. A converged elastic band also joins its own ends, at its top, and a low one that failed to was run longer, with twice the images. A band can step over a narrow saddle or a gain, or pass through a minimum or a hop that spans the cell, and so may join its ends too low. A minimum's chain across the cell was counted from the first film. But once the search had ended, up to two refused minima of charge +2 were tested further, if they lay over 0.05 eV under the lowest and had no chain as counted from a film that had relaxed for good. Each was kept if it stayed that low after more tests for a gain, and also after allowing for its change against plain vacancies in a cell four times as large. A gain that those tests found was also added back at any kept minimum that is nearer to its film than to every earlier one. The long-range barrier is the top of the lowest way that was found from a site to its own periodic image, over the cell's lowest site, without the zero-point energy. The diffusivity D is that of one defect in equilibrium on the whole periodic network, as the mean of three axes. The search aims at the lowest way in any direction, so D is often that of one channel, which repeats from cell to cell. Rates are from harmonic transition-state theory with quantum modes and no thermal expansion, times Skodje and Truhlar's tunnelling factor for a parabolic barrier. A prefactor is one saddle's rate divided by exp(−barrier/kT), so it includes the zero-point energy, which the barrier leaves out. Every method's rate has r²SCAN's prefactor, in which any other mode within 15 cm⁻¹ of zero counts as 15. The modes are the whole cell's, at the search's settings. A site's share of the time includes its vibrations' free energy, and a rate from the lowest site counts only for that site's share. Only the sites and saddles that matter most were converged at 540 eV, and have their own hybrids and modes. The rest keep the search's energies, moved as those moved on average, though a hybrid can reorder them by a few tenths of an eV. A linear fit of ours, of the hybrids' energies to interatomic distances, then picked any further minima of charge +2 that a hybrid might put under the lowest, and up to three of those were converged too. One was passed over if it lay in another relaxed film, or if its own or a neighbour's undoing showed a gain in r²SCAN, or by that fit one of over half its depth in a hybrid. No value is the fit's. It also picked saddles to converge, where their assumed heights made a hybrid's way across seem too low or too high. A step's free energy is never taken as lower than that of either end. Where unconverged minima more than halved D in that way, the weightiest were converged too. A missed hop would make D too low, and a missed deeper site too high. A real film also has rarer and deeper sites than one cell, and other defects that trap, so fewer defects should move more slowly there. A formation energy has the Fermi level at the same method's conduction edge, with the atoms at rest, counts O from ½O₂ and H from ½H₂, and has Kumagai and Oba's correction for a charge's images, as the mean over the cell's converged structures at that charge. The level is the Fermi level at which the lowest forms that were found at the two charges tie, wherever they lie in the cell. It's counted from that edge, so one in the gap is negative. D is the vacancy's, as the net flow of O that it carries, and not a tracer's. D at the edge is for the Fermi level at the conduction edge, if the ionised vacancy freely becomes the cell's lowest neutral one, which is assumed not to move. That one's hops would raise it, and a lower neutral form would lower it. It leaves out the charge +1, and the change in vibrations between those two. In, Ga and Zn count as bonded to O within 2.65, 2.35 and 2.5 Å, and to H within 2.45, 2.2 and 2.25. A bond to O is broken or made if it passes that by 0.15 Å on both sides.", "film's_making": "The film is modelled by 8 cubic, periodic and stoichiometric cells of 180 atoms, with no surface and no hydrogen of their own. A learned potential cooled each from a melt, at 10 K/ps from 1,900 to 700 K, at no pressure. r²SCAN relaxed the cells to zero pressure, though a cube keeps a shear stress of about 1 GPa, and aged them: it put a vacancy (neutral, and +2) or a proton at each O, or a hydride beside each metal atom, relaxed, undid that and relaxed again, and kept any form that was over 0.04 eV lower with no O–O or metal–metal bond. A wider search can still find lower ones. A sputtered or ALD film isn't made so, and its structure may differ.", "known_errors": "An ionised vacancy's change fills much of so small a cell, so one cell's figures are rough. In six cells of different compositions, r²SCAN's search went on with more starts at every O, about 65% more hops and a longer anneal at 1,000 K. That found a lower way across in three, by 0.10 to 0.32 eV, and moved the barrier by 0.13 eV (root mean square; 9%) and D at 300 °C by 0.9 of a decade. In 12 cells the lowest site and the two weightiest saddles were converged again in a cell eight times as large, in r²SCAN at the lower cutoff and with no new search. The heights of 19 saddles moved by 0.27 eV (root mean square; 19% of the mean barrier), and by up to 0.8, while 5 didn't converge. None of those cells was of lowered density. A minimum that is nearer to several relaxed films than to the first takes the greatest of their gains, which may be too much. At the search's own sites every method takes r²SCAN's gain, which the lowest has in about a third of the cells. Some of a site's depth in a hybrid may be a gain of the film's that r²SCAN lacks. The remaining tests were of single hops in such films. At the full cutoff and with opposite finite differences, 12 hops' r²SCAN prefactors moved by 0.08 of a decade (root mean square; 20%), but the harmonic approximation itself wasn't tested. At the same structures, 31 r²SCAN barriers differed in VASP by 0.05 eV (root mean square; 6%). Against the RPA at the same structures, 36 barriers of defects with H were on average 12% lower in r²SCAN, and 7 to 8% in HSE06 and DD-PBE0, while HISS's scattered by 12%. For 24 of bare vacancies, the root mean square difference was 5% in HSE06 and DD-PBE0, 10% in r²SCAN and 14% in HISS.", "lab_check": "We found no measured barrier or rate that is known to be this defect's, so these values are unchecked. Models of films' anneals and transistors' drift that were built on like calculations have missed their tests against measurements.", "cell": {"name": "cell 7", "atoms": "In12 Ga60 O108", "side_Å": 12.94, "film's_density_g/cm³": 5.5, "defects_per_cm³": "5e+20"}, "search": "843 relaxations and 630 tried hops gave 499 minima and 323 saddles that were kept. Of those, 8 sites and 12 tops were converged at 540 eV and kept, which in r²SCAN at 300 °C have 92% of the defect's time and 72% of the resistance. The main ones are given.", "lowest_sites": [{"site": "O 172 (InGa2)", "film's_change": {"furthest_move": "In by 0.77 Å", "move_over_0.5_Å": "1 In, 1 Ga and 1 O", "bonds_made": "1 In–O and 2 Ga–O"}, "over_the_lowest_eV": {"r²SCAN": 0.0, "HSE06": 0.0, "DD-PBE0": 0.0, "HISS": 0.08, "HSE06, relaxed": 0.0}, "share_of_the_defect's_time_in_r²SCAN": {"100 °C": "19%", "400 °C": "2%"}}, {"site": "O 102 (Ga3)", "film's_change": {"furthest_move": "Ga by 1.70 Å", "move_over_0.5_Å": "3 Ga, 5 O and 1 In", "bonds_broken": "10 Ga–O", "bonds_made": "1 In–O and 4 Ga–O"}, "over_the_lowest_eV": {"r²SCAN": 0.14, "HSE06": 0.18, "DD-PBE0": 0.19, "HISS": 0.2, "HSE06, relaxed": 0.19}, "share_of_the_defect's_time_in_r²SCAN": {"100 °C": "6%", "400 °C": "3%"}}, {"site": "O 77 (Ga3)", "film's_change": {"furthest_move": "Ga by 1.53 Å", "move_over_0.5_Å": "5 Ga, 8 O and 1 In", "bonds_broken": "7 Ga–O", "bonds_made": "1 In–O and 8 Ga–O"}, "over_the_lowest_eV": {"r²SCAN": 0.2, "HSE06": 0.4, "DD-PBE0": 0.52, "HISS": 0.74, "HSE06, relaxed": 0.4}, "share_of_the_defect's_time_in_r²SCAN": {"100 °C": "40%", "400 °C": "30%"}}, {"site": "O 102 (Ga3)", "film's_change": {"furthest_move": "Ga by 1.52 Å", "move_over_0.5_Å": "4 Ga, 1 In and 8 O", "bonds_broken": "2 In–O and 6 Ga–O", "bonds_made": "2 In–O and 6 Ga–O"}, "over_the_lowest_eV": {"r²SCAN": 0.23, "HSE06": 0.24, "DD-PBE0": 0.29, "HISS": 0.33}, "share_of_the_defect's_time_in_r²SCAN": {"100 °C": "27%", "400 °C": "46%"}, "notes": ["Converging it again in HSE06 moved an atom by 0.7 Å, to another structure, so that has no value.", "Here or in a minimum beside it the film itself has relaxed for good, for which 0.25 eV, from the search, was added to every method's energy."]}, {"site": "O 136 (InGa2)", "film's_change": {"furthest_move": "O by 1.30 Å", "move_over_0.5_Å": "1 O, 1 In and 1 Ga", "bonds_broken": "3 Ga–O", "bonds_made": "3 In–O and 2 Ga–O"}, "over_the_lowest_eV": {"r²SCAN": 0.23, "HSE06": 0.15, "DD-PBE0": 0.09, "HISS": 0.0, "HSE06, relaxed": 0.15}, "share_of_the_defect's_time_in_r²SCAN": {"100 °C": "0%", "400 °C": "0%"}, "notes": ["The fit picked this site."]}], "lowest_way_across_in_r²SCAN": {"steps": 15, "sites": "O 145 (Ga3), O 172 (InGa2), O 136 (InGa2), O 112 (InGa2), O 77 (Ga3), O 124 (Ga4), O 117 (Ga3), O 78 (Ga3), O 145 (Ga3)"}, "limiting_steps": [{"step": "the film rearranges about the defect", "top": "a saddle", "sites": ["Ga4", "Ga3"], "O_moves_Å": 1.2, "film's_change": {"furthest_move": "O by 1.20 Å", "move_over_0.5_Å": "5 O and 1 Ga", "bonds_broken": "3 Ga–O", "bonds_made": "1 In–O and 5 Ga–O"}, "moving_O's_metals": "Ga at 1.89 Å (6 O), In at 2.07 Å (5 O), Ga at 2.15 Å (5 O)", "atoms_within_3.5_Å_of_the_moving_O_xyz": "O 0.00 0.00 0.00; Ga -0.88 -1.60 0.48; In 1.44 0.27 1.46; Ga -0.74 2.01 0.14; Ga 1.65 -0.77 -1.52; O 0.20 2.03 -1.57; O 0.06 -0.79 -2.52; O 0.94 2.37 0.98; O 0.75 -2.27 1.40; O -1.21 -1.03 2.31; O 2.91 -0.11 0.04; O -2.74 -1.24 -0.14; O -2.12 1.60 1.46; O -0.33 -2.99 -0.85; Ga -0.73 0.97 -2.91", "imaginary_wavenumber_cm⁻¹": 110, "over_the_lowest_site_eV": {"r²SCAN": 1.62, "HSE06": 1.67, "DD-PBE0": 1.71, "HISS": 1.83, "HSE06, relaxed": 1.62}, "prefactor_from_r²SCAN's_lowest_site_THz": {"100 °C": 1200.0, "200 °C": 1200.0, "300 °C": 1200.0, "400 °C": 1100.0}, "share_of_the_network's_resistance_in_r²SCAN": {"100 °C": "4%", "400 °C": "33%"}}, {"step": "the film rearranges about the defect", "top": "a saddle", "sites": ["Ga3"], "O_moves_Å": 0.84, "film's_change": {"furthest_move": "O by 1.56 Å", "move_over_0.5_Å": "2 O and 3 Ga", "bonds_broken": "2 Ga–O", "bonds_made": "1 In–O and 1 Ga–O"}, "moving_O's_metals": "Ga at 1.83 Å (4 O), Ga at 1.85 Å (4 O)", "atoms_within_3.5_Å_of_the_moving_O_xyz": "O 0.00 0.00 0.00; Ga -1.26 -0.73 1.10; Ga 0.13 1.81 -0.36; Ga 0.44 -2.05 -1.51; O -2.50 -1.08 -0.25; O 1.82 2.10 0.44; O -0.12 -0.77 -2.71; Ga 2.33 0.87 1.59; O -0.53 -2.10 2.07; O -0.81 2.70 1.03; O 2.41 -0.96 1.57; Ga -2.96 0.56 -0.94; O -1.92 0.35 2.49; O 0.73 2.55 -1.96; O -0.35 -3.31 -0.43; O 2.24 -2.34 -1.05; Ga 1.24 -2.14 2.40; O -2.18 2.18 -1.61", "imaginary_wavenumber_cm⁻¹": 34, "over_the_lowest_site_eV": {"r²SCAN": 1.36, "HSE06": 1.32, "DD-PBE0": 1.3, "HISS": 1.23, "HSE06, relaxed": 1.31}, "prefactor_from_r²SCAN's_lowest_site_THz": {"100 °C": 15.0, "200 °C": 19.0, "300 °C": 22.0, "400 °C": 24.0}, "share_of_the_network's_resistance_in_r²SCAN": {"100 °C": "26%", "400 °C": "8%"}}, {"step": "the film rearranges about the defect", "top": "a saddle", "sites": ["Ga3", "Ga3"], "O_moves_Å": 1.2, "film's_change": {"furthest_move": "O by 1.20 Å", "move_over_0.5_Å": "2 O and 2 Ga", "bonds_broken": "3 Ga–O", "bonds_made": "3 Ga–O"}, "moving_O's_metals": "Ga at 1.78 Å (4 O), Ga at 1.86 Å (4 O)", "atoms_within_3.5_Å_of_the_moving_O_xyz": "O 0.00 0.00 0.00; Ga 0.87 0.68 1.40; Ga -1.34 -1.22 0.44; Ga 0.69 1.93 -1.29; O -0.64 1.10 -2.28; O 1.64 2.03 0.28; O 0.24 -1.57 2.20; O -2.42 -0.84 -1.00; O -0.54 1.16 2.67; O -2.28 -0.50 1.93; Ga -2.36 0.96 -1.70; Ga -2.22 1.55 1.74; O -0.06 -2.88 -1.46; O -2.87 1.77 -0.05; O -1.51 -2.97 0.84; Ga 1.78 -2.63 -1.35; O 1.94 0.69 2.83", "imaginary_wavenumber_cm⁻¹": 85, "over_the_lowest_site_eV": {"r²SCAN": 1.37, "HSE06": 1.3, "DD-PBE0": 1.28, "HISS": 1.22, "HSE06, relaxed": 1.29}, "prefactor_from_r²SCAN's_lowest_site_THz": {"100 °C": 55.0, "200 °C": 69.0, "300 °C": 78.0, "400 °C": 84.0}, "share_of_the_network's_resistance_in_r²SCAN": {"100 °C": "19%", "400 °C": "10%"}, "sets_the_barrier_in": ["r²SCAN"]}, {"step": "O moves into the vacancy", "top": "a saddle", "sites": ["Ga3", "Ga3"], "O_moves_Å": 1.93, "film's_change": {"furthest_move": "O by 1.93 Å", "move_over_0.5_Å": "2 O and 1 Ga", "bonds_broken": "4 Ga–O", "bonds_made": "2 Ga–O"}, "moving_O's_metals": "Ga at 1.80 Å (4 O), Ga at 1.87 Å (5 O)", "atoms_within_3.5_Å_of_the_moving_O_xyz": "O 0.00 0.00 0.00; Ga -0.48 0.08 1.74; Ga -0.68 -0.78 -1.56; Ga 2.16 0.38 -1.51; O 0.96 -0.76 -2.36; O -0.21 1.91 2.01; O -0.94 -2.50 -0.79; O -1.39 0.87 -2.27; O 1.03 -0.60 2.60; Ga 2.42 -0.95 1.29; Ga -0.33 2.28 -1.83; O 1.53 2.13 -1.61; O 3.09 0.26 0.07; O -0.45 -2.69 1.92; Ga 0.39 -3.35 0.25; O -1.96 -0.38 2.76; Ga -1.58 2.87 1.17; O -0.91 3.33 -0.47", "imaginary_wavenumber_cm⁻¹": 33, "over_the_lowest_site_eV": {"r²SCAN": 1.33, "HSE06": 1.31, "DD-PBE0": 1.32, "HISS": 1.35}, "prefactor_from_r²SCAN's_lowest_site_THz": {"100 °C": 50.0, "200 °C": 56.0, "300 °C": 60.0, "400 °C": 62.0}, "share_of_the_network's_resistance_in_r²SCAN": {"100 °C": "2%", "400 °C": "3%"}, "sets_the_barrier_in": ["HSE06", "DD-PBE0", "HISS", "HSE06, relaxed"], "notes": ["Here, a run in relaxed HSE06 failed."]}], "long-range_barrier_eV": {"r²SCAN": 1.37, "HSE06": 1.31, "DD-PBE0": 1.32, "HISS": 1.35, "HSE06, relaxed": 1.3}, "its_range_across_methods": {"eV": 0.07, "percent_of_their_mean": 5}, "that_barrier_plus_the_lowest_site's_formation_energy_eV": {"r²SCAN": 4.0, "HSE06": 4.21, "DD-PBE0": 5.26, "HISS": 5.21, "HSE06, relaxed": 4.26}, "plainly_relaxed_vacancies_over_the_lowest_site_in_r²SCAN_eV": {"least": 0.0, "median": 1.59}, "level_(+2/0)_between_the_lowest_forms,_from_the_conduction_edge_eV": {"r²SCAN": 0.22, "HSE06": -0.01, "DD-PBE0": -0.47, "HISS": -0.26, "HSE06, relaxed": -0.05}, "diffusivity": {"100 °C": {"log10_of_D_in_cm²/s": {"r²SCAN": -20.3, "HSE06": -19.1, "DD-PBE0": -18.5, "HISS": -18.4, "HSE06, relaxed": -19.0}, "range_in_decades": 1.9, "log10_of_D_at_the_edge": {"r²SCAN": -20.3, "HSE06": -19.4, "DD-PBE0": -31.1, "HISS": -25.4, "HSE06, relaxed": -19.9}}, "200 °C": {"log10_of_D_in_cm²/s": {"r²SCAN": -16.7, "HSE06": -15.7, "DD-PBE0": -15.1, "HISS": -14.9, "HSE06, relaxed": -15.6}, "range_in_decades": 1.8, "log10_of_D_at_the_edge": {"r²SCAN": -16.7, "HSE06": -15.8, "DD-PBE0": -24.6, "HISS": -20.0, "HSE06, relaxed": -16.0}}, "300 °C": {"log10_of_D_in_cm²/s": {"r²SCAN": -14.3, "DD-PBE0": -13.0, "HISS": -12.8, "HSE06, relaxed": -13.5}, "range_in_decades": 1.6, "log10_of_D_at_the_edge": {"r²SCAN": -14.3}}, "400 °C": {"log10_of_D_in_cm²/s": {"r²SCAN": -12.6, "HSE06": -12.1, "DD-PBE0": -11.6, "HISS": -11.3, "HSE06, relaxed": -12.0}, "range_in_decades": 1.3, "log10_of_D_at_the_edge": {"r²SCAN": -12.6, "HSE06": -12.1, "DD-PBE0": -17.5, "HISS": -14.2, "HSE06, relaxed": -12.1}}}, "Arrhenius_fit_of_D": {"activation_energy_eV": {"r²SCAN": 1.28, "HSE06": 1.16, "DD-PBE0": 1.15, "HISS": 1.18, "HSE06, relaxed": 1.16}, "log10_of_D0_in_cm²/s": {"r²SCAN": -3.1, "HSE06": -3.4, "DD-PBE0": -2.9, "HISS": -2.4, "HSE06, relaxed": -3.3}}, "notes": ["In the search, the defect was undone at 42 minima of charge +2, and gains of up to 0.54 eV were added back at 5 of all 499.", "In the search's r²SCAN a refused minimum lay 0.15 eV (11% of the long-range barrier) under the lowest site, in a film that had relaxed for good, with the gain that was then known added back. It wasn't kept, as its own or a neighbouring minimum's test found a still lower film, though it may not have taken all that gain.", "Of the minima that the fit picked, 1 was converged and kept.", "In relaxed HSE06 the barrier rests on a top that has only its HSE06 single point, moved as the others' were.", "At 2 of the converged sites and tops the run in relaxed HSE06 failed or moved away, so the HSE06 single point stands in, plus the others' mean change on relaxing."], "run_times": ["rough r²SCAN relaxations of a search, in our DFT code, 124 runs (180 atoms): 7 to 26 s each on one H200.", "rough r²SCAN searches for saddles, from guesses or nudged elastic bands, with their descents, in our DFT code, 147 runs (179 atoms): 26 to 121 s each on one H200.", "rough r²SCAN searches for saddles, from guesses or nudged elastic bands, with their descents, in our DFT code, 3 runs (179 atoms): 44 to 59 s each on one H100.", "rough r²SCAN nudged elastic bands with twice the images, and their saddles and descents, in our DFT code (179 atoms): 46 s on one H200.", "rough r²SCAN searches for saddles, from guesses or nudged elastic bands, with their descents, in our DFT code, 180 runs (179 atoms): 117 to 5,046 s each on 4 vCPUs (AMD EPYC, Intel Xeon).", "rough r²SCAN relaxations of a search, in our DFT code, 48 runs (180 atoms): 86 to 1,815 s each on 4 vCPUs (AMD EPYC, Intel Xeon).", "r²SCAN relaxation and single point, in our DFT code, 8 runs (179 atoms): 167 to 578 s each on 8 vCPUs (AMD EPYC, Intel Xeon).", "single points in HSE06, DD-PBE0, HISS, with the search for lower states, in our DFT code, 12 runs (179 atoms): 39 to 50 s each on one H100.", "HSE06 relaxation and single point, in our DFT code, 6 runs (179 atoms): 376 to 1,030 s each on 16 vCPUs (AMD EPYC, Intel Xeon).", "the whole cell's rough r²SCAN force constants, by finite differences, in our DFT code, 17 runs (179 atoms): 133 to 190 s each on one H100.", "single points in HSE06, DD-PBE0, HISS, with the search for lower states, in our DFT code, 8 runs (179 atoms): 651 to 1,447 s each on 16 vCPUs (AMD EPYC, Intel Xeon).", "HSE06 relaxation and single point, in our DFT code, 2 runs (179 atoms): 28 to 30 s each on one H100.", "r²SCAN saddle search and single point, in our DFT code, 12 runs (179 atoms): 216 to 897 s each on 8 vCPUs (AMD EPYC, Intel Xeon).", "HSE06 saddle search and single point, in our DFT code, 5 runs (179 atoms): 29 to 36 s each on one H100.", "HSE06 saddle search and single point, in our DFT code, 6 runs (179 atoms): 661 to 1,382 s each on 16 vCPUs (AMD EPYC).", "the whole cell's rough r²SCAN force constants, by finite differences, in our DFT code, 3 runs (179 atoms): 8,749 to 10,146 s each on 4 vCPUs (AMD EPYC).", "the molecule O₂ in each method, in our DFT code (2 atoms): 52 s on one H200."]}